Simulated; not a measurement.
{"series": "Pairs of La on a site of Hf with a defect on a site of O in zircon-type HfSiO4, at the charge 0", "what_changes": "the partner", "about": "These values are gathered from the members' own records, and the series may have further members that aren't given here. A pair of members is compared in the methods that have both. The methods disagree on it if two put it in opposite orders, each by more than any stated margin, and it's otherwise too close to tell if one is within that margin. Signs are counted likewise. A percentage is null where the mean size is within the margin. Agreement between methods doesn't show that they're right.", "quantities": [{"quantity": "the relaxation volume, in Å³", "methods_and_checks": ["Plane-wave PAW DFT, from supercells' stresses, with each method on its own lattice. Against measurements, and as a share of their mean size, HSE06 missed the volumes of 12 dopants in Si, Ge, GaAs and diamond by 20% on average, the pressure shifts of 16 levels in Si, Ge, GaAs and InP by 19%, and the traceless dipoles of 6 defects in Si and diamond by 26%, with every clear sign right. Most of those levels' shifts are largely the band's own. No other host was checked, and so no oxide or nitride."], "members": [{"member": "F on a site of O", "HSE06": 17.4, "DD-r²SCAN": 17.3, "r²SCAN": 17.5, "HSEsol": 16.8}, {"member": "N on a site of O", "HSE06": 20.1, "DD-r²SCAN": 20.2, "r²SCAN": 20.0}], "agreement": {"margin": 0.7, "all methods": {"on_each_member's_sign": {"agree": 2, "disagree": 0}, "on_each_pair's_order": {"agree": 1, "disagree": 0}}, "DD-r²SCAN against HSE06": {"on_each_member's_sign": {"agree": 2, "disagree": 0}, "on_each_pair's_order": {"agree": 1, "disagree": 0}, "mean_difference": 0.0, "mean_absolute_difference_as_percent_of_the_mean_size": 0.5, "mean_absolute_difference_in_changes_between_members_as_percent_of_their_mean_size": 7.4}, "r²SCAN against HSE06": {"on_each_member's_sign": {"agree": 2, "disagree": 0}, "on_each_pair's_order": {"agree": 1, "disagree": 0}, "mean_difference": 0.0, "mean_absolute_difference_as_percent_of_the_mean_size": 0.5, "mean_absolute_difference_in_changes_between_members_as_percent_of_their_mean_size": 7.4}}}]}